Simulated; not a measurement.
{"material": "amorphous SiO₂ on Si(111), slab 1 of 3", "what": "A dielectric film's permittivity, and the inverse capacitance of its ideal interface, calculated in r²SCAN+rVV10", "check_against_measurements": "Neither the interface capacitance nor the permittivity was checked against measurements on such a channel. On six capacitors the same method's interface capacitance failed its check, doing worse than guessing. So it is only this model interface's, and shouldn't be taken for a real device's.", "starting_cell": "A slab has 20 Å of the channel, at r²SCAN's lattice from VASP, under 13 Å of the insulator, in a cell of 51 Å² with vacuum on both sides. Hydrogen closes the channel's back, and one of its deep planes is held. The film is one small network of tetrahedra, which stands in for the glass but repeats with the cell. Its own bonds all join a cation to an anion, hydrogen closes its top, and the interface is abrupt, with no interlayer. By our own rule, the channel's 4 cut bonds go to the film's anions. 16 networks were annealed by switching bonds under a model of springs. The learned potential PET-MAD relaxed 12 of low energy, of which 12 kept their bonds. r²SCAN in our DFT code (PAW, 500 eV) relaxed the lowest 3 of those to 0.04 eV/Å. The runs that made it aren't among those below.", "relaxation": "r²SCAN+rVV10 in our DFT code relaxed that cell again, to 0.01 eV/Å, on r²SCAN's lattice, at which it leaves the channel in slight tension (about 0.6% in Ge), with no spin and with only its lowest 3 Å held. No atom moved more than 0.39 Å. It wasn't searched for unstable modes.", "warnings": ["The channel is only about 2 to 3 nm thick, so it is a quantum well and not a wafer's inversion layer. The inverse capacitance includes the carriers' depth in it, and so depends on its thickness, on their sign and density, and on whether the interface holds them. In many such cells they spread through the whole well.", "The k-mesh is too coarse to resolve the subbands away from Γ, or any other valleys, and there is no spin–orbit coupling. Neither effect was tested.", "So small a cell of a glass gives only rough values."], "definitions": "The permittivity is along the film's normal. For a film of thickness t, 1/C per area is t/(ε ε₀) plus this one interface's inverse capacitance, and a capacitor's other interface adds its own. t counts from an arbitrary plane between the two sides, at the height 28.35 Å in the structure below, and each Å by which that plane is moved into the film adds 11.29/ε m²/F. A negative value only means that the film acts thinner than t. The added oxide thickness is the same quantity in Å of SiO₂. The channel's quantum capacitance is left out, and is a further term in series, which can be far larger.", "with_relaxed_ions": {"method": "r²SCAN+rVV10, on 4×4 k-points with 0.026 eV of Fermi–Dirac smearing. A charged sheet over the film draws in 3×10¹² holes per cm², and the values come from a straight line through the potential's change in the film. The ions relax in its field, at 0 K, with the film free along its normal and in shear but clamped in its plane. Constant forces cancel those that the first relaxation left.", "program": "Our DFT code (PAW, 500 eV)", "known_error": "The inverse capacitance depends on the model by several m²/F. Two of CaF₂ on Si(111), with 20 and 30 Å of Si, differ by 3.2. Four of SiO₂ on Si(001), with different bonding, were nearly 5 apart in a trial, which missed our bar of 2.9. The permittivity's error is unknown here. In thicker, unstrained crystalline films on metals it was a median of 4% from measurements, but four of five above 30 were 18 to 110% too high.", "warnings": ["Some of these results are doubtful; see the notes after them."], "why_null": "The film is too thin or uneven for one permittivity, which varies by 3% in its middle.", "errors_from_the_lines_bend_and_any_leak_alone": {"permittivity": 0.2, "inverse_capacitance_m2_per_F": 0.6}, "static_permittivity": null, "inverse_interface_capacitance_m2_per_F": 5.1, "added_oxide_thickness_A": 1.8, "notes_on_the_results": {"warnings": ["The gate stack's results may be inaccurate because the permittivity varies by 3.4% near the middle of the film. Use a thicker film of one material."]}}, "with_frozen_ions": {"method": "r²SCAN+rVV10, on 4×4 k-points with 0.026 eV of Fermi–Dirac smearing. A charged sheet over the film draws in 3×10¹² holes per cm², and the values come from a straight line through the potential's change in the film. The ions are frozen.", "program": "Our DFT code (PAW, 500 eV)", "known_error": "The inverse capacitance depends on the model by several m²/F. Two of CaF₂ on Si(111), with 20 and 30 Å of Si, differ by 3.2. Four of SiO₂ on Si(001), with different bonding, were nearly 5 apart in a trial, which missed our bar of 2.9. The permittivity's error is unknown here. In thicker, unstrained crystalline films on metals it was 5% too high on average.", "warnings": ["Some of these results are doubtful; see the notes after them."], "errors_from_the_lines_bend_and_any_leak_alone": {"permittivity": 0.04, "inverse_capacitance_m2_per_F": 0.6}, "electronic_permittivity": 2.38, "inverse_interface_capacitance_m2_per_F": 5.0, "added_oxide_thickness_A": 1.7, "notes_on_the_results": {"warnings": ["The gate stack's results may be inaccurate because the permittivity varies by 1.6% near the middle of the film. Use a thicker film of one material."]}}, "structure": {"about": "As relaxed above.", "cell_in_the_plane_A": [[7.693, 0.0], [3.847, 6.662]], "symbols": "Si Si Si Si Si Si Si Si Si Si Si Si Si Si Si Si Si Si Si Si Si Si Si Si Si Si Si Si Si Si Si Si Si Si Si Si Si Si Si Si Si Si Si Si Si Si Si Si Si Si Si Si Si Si Si Si H H H H Si Si Si Si Si Si Si Si Si Si Si Si Si Si Si Si Si O O O O O O O O O O O O O O O O O O O O O O O O O O O O O O O O O O H H H H", "positions_A": "1.93 3.32 27.49; 5.72 3.32 27.55; 3.97 0.01 27.58; 11.40 6.64 27.59; 5.76 5.60 26.98; 9.60 5.50 26.61; 7.66 2.21 26.81; 3.84 2.20 26.72; 5.75 5.57 24.56; 9.60 5.53 24.30; 7.67 2.21 24.44; 3.83 2.20 24.38; 1.89 1.09 23.65; 3.87 4.44 23.65; 5.76 1.11 23.61; 7.63 4.43 23.65; 1.90 1.09 21.30; 3.85 4.44 21.29; 5.76 1.11 21.26; 7.65 4.43 21.30; 9.60 3.33 20.54; 5.75 3.32 20.47; 7.67 6.65 20.51; 3.83 6.65 20.49; 1.90 3.33 18.18; 5.75 3.32 18.13; 3.82 -0.01 18.16; 3.83 6.65 18.14; 5.75 5.55 17.36; 9.60 5.54 17.38; 7.68 2.21 17.37; 3.82 2.21 17.37; 5.75 5.54 15.01; 9.60 5.54 15.02; 7.68 2.21 15.02; 3.82 2.21 15.02; 1.90 1.10 14.23; 3.83 4.43 14.23; 5.75 1.10 14.24; 7.68 4.43 14.23; 1.90 1.10 11.88; 3.83 4.43 11.88; 5.75 1.10 11.88; 7.67 4.43 11.88; 1.90 3.32 11.09; 5.75 3.32 11.10; 3.83 -0.01 11.10; -0.02 -0.01 11.10; 1.91 3.32 8.74; 5.75 3.32 8.74; 3.83 -0.01 8.74; -0.02 -0.01 8.74; 5.75 5.54 7.98; 9.60 5.54 7.98; 7.67 2.21 7.98; 3.83 2.21 7.98; 5.75 5.54 6.49; 9.59 5.54 6.49; 7.67 2.21 6.49; 3.83 2.21 6.49; 9.24 3.69 30.62; 1.77 0.54 39.48; 1.97 1.44 32.59; 5.44 4.62 41.32; 2.66 3.18 36.41; 9.61 6.66 30.11; 4.26 1.84 40.97; 10.60 5.70 34.52; 6.11 2.92 30.67; 9.43 4.86 38.64; 6.80 5.70 37.12; 7.62 6.36 34.16; 5.35 5.24 32.59; 8.52 4.18 41.58; 5.64 2.99 36.56; 7.94 1.76 35.06; 6.54 1.07 38.96; 10.18 4.51 35.51; 5.32 3.95 31.63; 6.66 2.70 35.33; 2.06 3.42 29.12; 9.21 6.22 33.86; 1.55 0.04 31.84; 10.96 6.63 29.19; 7.97 4.97 37.95; 7.67 3.32 30.73; 5.53 1.19 40.22; 3.97 5.16 33.43; 7.39 6.31 35.76; 4.41 0.06 29.19; 2.33 0.24 37.99; 7.49 0.23 35.35; 5.56 3.16 29.17; 2.33 2.67 31.60; 2.87 1.41 40.27; 5.85 1.34 31.03; 10.27 6.22 38.38; 6.92 3.97 41.34; 3.25 1.11 33.53; 8.40 1.92 33.51; 5.35 5.79 40.21; 6.71 5.19 33.49; 1.49 2.15 36.02; 8.07 1.35 39.41; 2.52 3.61 37.96; 6.14 2.16 37.85; 5.65 4.58 36.84; 9.51 5.27 30.97; 4.13 2.55 36.18; 4.37 3.46 40.93; 9.26 4.61 40.21; 4.26 1.37 42.36; 9.07 2.90 42.08; 8.72 5.27 42.56; 5.11 5.17 42.65"}, "run_times": ["r²SCAN+rVV10 relaxation of the stack in our DFT code (115 atoms): 392 s on 16 vCPUs (AMD EPYC).", "r²SCAN+rVV10 gating of the stack with frozen ions in our DFT code (115 atoms): 376 s on 16 vCPUs (Intel Xeon).", "r²SCAN+rVV10 gating of the stack with relaxed ions in our DFT code (115 atoms): 1,299 s on 32 vCPUs (AMD EPYC)."]}